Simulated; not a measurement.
{"series": "Pairs of C on a site of O with a defect on a site of Ga in β-Ga2O3, at the charge +3", "what_changes": "the partner", "about": "These values are gathered from the members' own records, and the series may have further members that aren't given here. A pair of members is compared in the methods that have both. The methods disagree on it if two put it in opposite orders, each by more than any stated margin, and it's otherwise too close to tell if one is within that margin. Signs are counted likewise. A percentage is null where the mean size is within the margin. Agreement between methods doesn't show that they're right.", "quantities": [{"quantity": "the relaxation volume with the Fermi level tied to the conduction band's edge, in Å³", "methods_and_checks": ["Plane-wave PAW DFT, from supercells' stresses, with each method on its own lattice. Against measurements, and as a share of their mean size, HSE06 missed the volumes of 12 dopants in Si, Ge, GaAs and diamond by 20% on average, the pressure shifts of 16 levels in Si, Ge, GaAs and InP by 19%, and the traceless dipoles of 6 defects in Si and diamond by 26%, with every clear sign right. Most of those levels' shifts are largely the band's own. No other host was checked, and so no oxide or nitride."], "members": [{"member": "Be on a site of Ga", "HSE06": 28.2, "DD-r²SCAN": 26.6, "r²SCAN": 26.2}, {"member": "Ti on a site of Ga", "note": "In the search this pair lay above its separated parts at every Fermi level, so it isn't bound, and would last only while they can't move.", "HSE06": 30.7, "DD-r²SCAN": 29.7, "r²SCAN": 29.5}, {"member": "Zn on a site of Ga", "HSE06": 30.9, "DD-r²SCAN": 29.2, "r²SCAN": 28.9}], "agreement": {"margin": 0.7, "all methods": {"on_each_member's_sign": {"agree": 3, "disagree": 0}, "on_each_pair's_order": {"agree": 2, "disagree": 0, "too_close_to_tell": 1}}, "DD-r²SCAN against HSE06": {"on_each_member's_sign": {"agree": 3, "disagree": 0}, "on_each_pair's_order": {"agree": 2, "disagree": 0, "too_close_to_tell": 1}, "mean_difference": -1.43, "mean_absolute_difference_as_percent_of_the_mean_size": 4.8, "mean_absolute_difference_in_changes_between_members_as_percent_of_their_mean_size": 25.9}, "r²SCAN against HSE06": {"on_each_member's_sign": {"agree": 3, "disagree": 0}, "on_each_pair's_order": {"agree": 2, "disagree": 0, "too_close_to_tell": 1}, "mean_difference": -1.73, "mean_absolute_difference_as_percent_of_the_mean_size": 5.8, "mean_absolute_difference_in_changes_between_members_as_percent_of_their_mean_size": 29.6}}}]}